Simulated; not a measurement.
{"title": "Electromigration barriers: the divacancy in Al3V", "crystal": {"formula": "Al3V", "structure": "D022", "space group": "I4/mmm (139)", "r²SCAN conventional cell's edges in Å, and its angles": [3.745, 3.745, 8.241, 90.0, 90.0, 90.0]}, "method": "Plane-wave PAW DFT in our DFT code, in a periodic cell of 108 sites, at the perfect crystal's lattice at 0 K, with no spin–orbit coupling or zero-point energy. The learned potential PET-MAD proposed the starting structures, and gives none of the values. Structures and vibrations are r²SCAN's, without spin, with 0.25 eV of Gaussian smearing and k-points about 0.25 Å⁻¹ apart. Energies are single points on an interpolated mesh that is three times as fine, extrapolated from 0.15 eV of smearing to none, each with a search for lower electronic and magnetic states at 0.40 Å⁻¹. PBEsol and RPBE take those structures, scaled to their own volumes of the crystal. The smooth cutoff's middle is 390 eV in r²SCAN and 360 eV in the others. Each energy is corrected to zero pressure, by r²SCAN's stress and bulk modulus. The vibrations of form 2 and the saddle of hop 3 were run separately, in 14 minutes on an H100, and aren't among its listed runs.", "lab_check": "This method missed its lab check. The main method differed from the measured values of 12 energies of vacancies' formation and migration by 12% on average; 5 elements' activation energies of self-diffusion by 3% on average; 5 elements' diffusion coefficients at high temperatures by a factor of 6.9 on average (all too low); 7 tracers' activation energies in compounds by 27% on average (5 too high); and 4 tracers' diffusion coefficients in compounds by a factor of 110 on average (all too low). Those are in Al, Co, Cu, Mo, MoSi2, Ni2Si, Ni3Al, NiAl, TiAl and W, and we found no firm value for Ru, Rh or Ir. Only the compounds' tracers were outside our limits. Compounds were taken as exactly stoichiometric, though a slight excess of one element can move their energies by more than these misses.", "our_tests": "In r²SCAN, in five or six crystals of high symmetry, cells of over twice the size moved 24 single defects' formation energies by 2% on average (0.13 eV at most), and 10 vacancies' barriers by 2% (0.08 eV). One of those cells' 9 searches for an interstitial missed its lowest form, by 0.2 eV. Denser k-points moved such energies by under 1% on average, and prefactors by up to threefold. A second search, on another potential, repeated 20 of 20 defects' barriers, and VASP's single points differed on 13 by under 1% on average (0.04 eV at most). A search can still miss a lower form or route. ", "about": "As this defect travels it carries 1 Al atom the other way and 1 V atom the other way. A migration barrier is the highest saddle of the lowest route found on which the defect advances without end, over the lowest form that has the same atoms, which needn't lie on that route. How much it carries depends on its number too, so the activation energy adds its formation energy, with atoms taken from or given to the bulk. That is an effective energy at 300 °C, with the chemical potentials that the bulk's single defects set at the exact composition. Rates are from classical harmonic transition-state theory, with the forms in equilibrium with each other, and are poor for barriers under about 0.15 eV. All methods use r²SCAN's vibrations of all the free atoms, in which any mode under 1.0 THz counts as that, but for a saddle's unstable one. Diffusion is that of a walk on the listed hops. A hop with no prefactor of its own takes that of r²SCAN's limiting one, and a form with no vibrations of its own takes the entropy of r²SCAN's lowest. The walk's count of parallel paths can be threefold off. The temperatures stand for a working chip, an accelerated test and the hottest step in making its wiring, at zero pressure. The current's force isn't calculated here. Lengths are in Å, volumes in Å³, charges in e and moments in μB. Bader charges are rough, and are left out where the program found their basins unstable.", "search": {"about": "The potential tried hops of near atoms of either element into an empty site, and of two in a chain where one alone fell back. The defect had to stay within about 5 Å across, with at most three further misplaced atoms or empty sites. It sought no saddle over 7 eV. r²SCAN screened the likely hops by single points, and refined the lowest routes by climbing-image elastic bands.", "on the potential": {"forms": 331, "elastic bands": 714}, "in r²SCAN": {"single points": 47, "relaxations": 6, "elastic bands": 6}}, "effective formation energy of its lowest form, eV": {"r²SCAN": 3.02, "PBEsol": 2.87, "RPBE": 2.59, "spread": "0.43 eV, or 15% of their mean size"}, "binding energy of form 1 against its parts far apart (Al vacancy and V vacancy), in eV, positive if bound": {"r²SCAN": 0.3, "PBEsol": 0.22, "RPBE": 0.21}, "supercell": [[0.0, -11.2342, 0.0], [-11.2342, 0.0, 0.0], [5.6171, -5.6171, -12.3617]], "perfect crystal, in r²SCAN": {"Al": {}, "V": {}}, "forms, with energies over each method's lowest": [{"form": 1, "energy, eV": {"r²SCAN": 0.0, "PBEsol": 0.0, "RPBE": 0.0}, "in r²SCAN": {"parts": [{"part": "Al vacancy", "site's multiplicity and symmetry": "2, 4/mmm", "neighbours": {"Al": "4 at 2.70, 4 at 2.74", "V": "1 at 2.72, 2 at 2.75"}, "neighbours in the perfect cell": {"V": "4 at 2.65", "Al": "8 at 2.78"}}, {"part": "V vacancy", "neighbours": {"Al": "3 at 2.56, 4 at 2.77, 4 at 2.81"}, "neighbours in the perfect cell": {"Al": "4 at 2.65, 8 at 2.78"}}], "the parts' distances from each other": [2.65], "structure": {"elements, in order": "Al80V26", "positions": [[-1.8975, -11.2313, -6.0899], [-3.7117, -9.3755, -6.1375], [-0.0194, -11.2313, -4.1205], [1.8698, -11.2402, -6.1682], [0.0028, -9.3604, -6.1789], [-7.4165, -11.1881, -4.1208], [-5.604, -11.2668, -6.1387], [-7.5138, -9.3691, -6.1984], [-5.6113, -9.367, -0.064], [-3.7126, -9.3759, -2.1034], [-5.6098, -7.4653, -2.0432], [-3.7907, -7.5631, -4.1202], [-1.8671, -7.4759, -6.169], [-3.7387, -5.6154, -6.1682], [-1.8738, -9.3623, -0.0315], [0.0032, -9.3602, -2.0618], [-1.8675, -7.4758, -2.0718], [0.0145, -7.4743, -4.1207], [1.875, -7.4824, -6.1765], [0.002, -5.6141, -6.1906], [-9.3687, -9.3604, -0.0039], [-7.5142, -9.3691, -2.0426], [-9.3592, -7.4823, -2.0646], [-7.4307, -7.5494, -4.1206], [-5.6095, -7.4653, -6.1976], [-7.4967, -5.62, -6.1761], [-1.8846, -13.094, -8.2048], [-0.0039, -13.1084, -10.2992], [-1.8698, -11.2297, -10.2882], [-5.618, -5.6096, -0.0049], [-3.7389, -5.6146, -2.0731], [-5.6185, -3.7477, -2.0624], [-3.7486, -3.7258, -4.1223], [-1.8761, -3.742, -6.1757], [-3.7482, -13.0812, -6.0907], [1.8714, -13.1039, -8.2388], [3.7477, -13.1096, -10.3017], [1.8682, -11.2298, -10.3015], [-1.8753, -5.616, -0.0024], [0.0018, -5.614, -2.0502], [-1.8766, -3.7416, -2.0654], [0.0094, -3.7542, -4.1202], [1.8691, -3.7468, -6.1906], [-0.0028, -13.1028, -6.1759], [-5.6166, -13.1052, -8.2109], [-3.7491, -13.109, -10.2881], [-5.62, -11.2304, -10.2901], [-9.3599, -5.6189, 0.0118], [-7.4966, -5.6199, -2.065], [-9.3651, -3.7468, -2.05], [-7.5054, -3.7591, -4.1204], [-5.6188, -3.748, -6.1795], [-7.5035, -13.1121, -6.1695], [-1.8733, -9.3621, -8.2101], [-0.0026, -9.359, -10.3016], [-1.8693, -7.4925, -10.3013], [-5.6168, -1.8711, -0.0309], [-3.748, -1.8467, -2.1513], [-5.6041, -11.2666, -2.1025], [1.8652, -9.3606, -8.2368], [3.7469, -9.3575, -10.3041], [1.868, -7.4916, -10.3144], [-1.8846, -1.8594, -0.0358], [-0.003, -1.8685, -2.0648], [-1.8977, -11.231, -2.1513], [-5.6113, -9.3673, -8.1769], [-3.7484, -9.3588, -10.2897], [-5.6211, -7.4913, -10.3035], [-9.3628, -1.8695, -0.0021], [-7.5036, -1.8778, -2.0719], [-9.3643, -11.2402, -2.0727], [-1.8752, -5.6163, -8.2388], [-0.0029, -5.6133, -10.3127], [-1.8702, -14.9745, -10.299], [1.8746, -5.6187, -8.2525], [3.7473, -5.6124, -10.3144], [1.8689, -14.9759, -10.3131], [-5.6183, -5.6102, -8.2366], [-3.7489, -5.6128, -10.3013], [-5.6198, -14.9761, -10.3015], [-3.7525, -11.2263, -8.1933], [-0.0013, -11.2337, -8.2447], [3.7447, -11.2299, -8.2333], [-3.7492, -7.4893, -8.233], [-1.8033, -9.2898, -4.1206], [0.0035, -7.4816, -8.2543], [1.8885, -9.3613, -4.1208], [3.7496, -7.4943, -8.2375], [-7.4846, -7.4943, -0.0035], [-5.6185, -5.6338, -4.121], [-3.7451, -3.7431, -8.2448], [-3.7494, -7.4888, -0.0077], [-1.8739, -5.615, -4.1204], [-0.0008, -3.7441, -8.2544], [0.0033, -7.4817, 0.0135], [1.8794, -5.6248, -4.1203], [3.7373, -3.7477, -8.2545], [-7.4969, -3.7476, 0.0133], [-5.6897, -1.9411, -4.1214], [-3.745, -3.7426, 0.0034], [-1.8235, -1.9219, -4.1202], [-0.0008, -3.7439, 0.0137], [1.869, -1.8711, -4.1205], [-7.4896, 0.0047, -0.0079], [-3.7527, 0.0078, -0.0475], [-0.0013, 0.0006, 0.0038]]}}}, {"form": 2, "energy, eV": {"r²SCAN": 0.17, "PBEsol": 0.07, "RPBE": 0.14}, "in r²SCAN": {"parts": [{"part": "Al vacancy", "site's multiplicity and symmetry": "4, -4m2"}, "V vacancy"], "the parts' distances from each other": [2.78], "its vibrations' entropy over form 1's, with thermal expansion, in k": 0.6, "its share of these defects at 300 °C": 0.11}}, {"form": 3, "energy, eV": {"r²SCAN": 0.88, "PBEsol": 1.05, "RPBE": 0.92}, "in r²SCAN": {"parts": ["V vacancy", "V vacancy", {"part": "V on Al's site", "site's multiplicity and symmetry": "2, 4/mmm", "moment": 1.88}], "the parts' distances from each other, from an antisite's lattice site": [5.3, 2.65, 2.65]}}, {"form": 4, "energy, eV": {"r²SCAN": 1.24, "PBEsol": 1.14, "RPBE": 1.11}, "in r²SCAN": {"parts": ["V vacancy", "V vacancy", {"part": "V on Al's site", "site's multiplicity and symmetry": "4, -4m2", "moment": 1.21}], "the parts' distances from each other, from an antisite's lattice site": [4.9, 2.78, 2.78]}}, {"form": 5, "energy, eV": {"r²SCAN": 1.35, "PBEsol": 1.34, "RPBE": 1.28}, "in r²SCAN": {"parts": [{"part": "Al vacancy", "site's multiplicity and symmetry": "2, 4/mmm"}, {"part": "Al vacancy", "site's multiplicity and symmetry": "2, 4/mmm"}, "Al on V's site"], "the parts' distances from each other, from an antisite's lattice site": [3.74, 2.65, 2.65]}}, {"form": 6, "energy, eV": {"r²SCAN": 2.09, "PBEsol": 1.85, "RPBE": 1.86}, "in r²SCAN": {"parts": [{"part": "Al vacancy", "site's multiplicity and symmetry": "4, -4m2"}, {"part": "Al vacancy", "site's multiplicity and symmetry": "4, -4m2"}, "Al on V's site"], "the parts' distances from each other, from an antisite's lattice site": [4.9, 2.78, 2.78]}}], "hops, with energies likewise": [{"hop": 1, "from form": 1, "to form": 5, "moves": ["Al goes 2.26 Å, from Al's site to V's site"], "saddle, eV": {"r²SCAN": 1.41, "PBEsol": 1.35, "RPBE": 1.29}}, {"hop": 2, "from form": 1, "to form": 3, "moves": ["V goes 2.72 Å along about ⟨1-10⟩, from V's site to Al's site"], "saddle, eV": {"r²SCAN": 1.98, "PBEsol": 2.09, "RPBE": 1.91}, "r²SCAN Vineyard prefactor from form 1, THz": 84.0}, {"hop": 3, "from form": 2, "to form": 6, "moves": ["Al goes 2.79 Å along about ⟨02-1⟩, from Al's site to V's site"], "saddle, eV": {"r²SCAN": 2.63, "PBEsol": 2.28, "RPBE": 2.26}, "r²SCAN Vineyard prefactor from form 1, THz": 130.0}, {"hop": 4, "from form": 2, "to form": 4, "moves": ["V goes 2.88 Å along about ⟨021⟩, from V's site to Al's site"], "saddle, eV": {"r²SCAN": 2.77, "PBEsol": 2.77, "RPBE": 2.61}, "r²SCAN Vineyard prefactor from form 1, THz": 170.0}], "directions": {"in the basal plane": {"the hops in one period of r²SCAN's route, each in some orientation and sense": [2, 2, 1, 1, 1, 1], "limiting hop": {"r²SCAN": 2, "PBEsol": 2, "RPBE": 2}, "migration barrier, eV": {"r²SCAN": 1.98, "PBEsol": 2.09, "RPBE": 1.91, "spread": "0.19 eV, or 9% of their mean size"}, "activation energy, with its formation, eV": {"r²SCAN": 5.0, "PBEsol": 4.97, "RPBE": 4.5, "spread": "0.50 eV, or 10% of their mean size"}, "r²SCAN migration volume": 3.4, "rates": {"r²SCAN unstable mode, i THz": 3.2, "r²SCAN Vineyard prefactor from form 1, in the fixed cell, THz": 84.0, "prefactor with thermal expansion, as used, THz": 250.0, "log10 of the passages over one such saddle each way, per second, over the number of defects in the lowest form": {"100 °C": {"r²SCAN": -12.3, "PBEsol": -13.9, "RPBE": -11.4, "spread": 2.5}, "300 °C": {"r²SCAN": -3.0, "PBEsol": -4.0, "RPBE": -2.4, "spread": 1.6}, "400 °C": {"r²SCAN": -0.4, "PBEsol": -1.3, "RPBE": 0.1, "spread": 1.4}}}, "log10 of the defect's own diffusion coefficient at 300 °C, in cm²/s": {"r²SCAN": -18.5, "PBEsol": -19.7, "RPBE": -17.9}, "limiting saddle, in r²SCAN": {"moving atoms": [{"element": "V", "off the straight line": 0.0, "neighbours": {"Al": "4 at 2.55, 2 at 2.81", "V": "2 at 3.01"}, "moment": 2.0}], "structure": {"elements, in order": "Al80V26", "positions": [[-1.8506, -11.1929, -6.2699], [-3.7169, -9.3951, -6.1248], [-0.0998, -11.3261, -4.1206], [1.8654, -11.2392, -6.1501], [0.0126, -9.3441, -6.1788], [-7.4224, -11.1883, -4.1206], [-5.5838, -11.2623, -6.1249], [-7.5064, -9.374, -6.1925], [-5.6073, -9.3716, -0.0758], [-3.7168, -9.3951, -2.1164], [-5.605, -7.4723, -2.0485], [-3.7906, -7.5566, -4.1205], [-1.8765, -7.4852, -6.1818], [-3.7398, -5.6101, -6.1502], [-1.8753, -9.3388, -0.0046], [0.0127, -9.3441, -2.0623], [-1.8765, -7.4852, -2.0593], [0.0049, -7.4875, -4.1206], [1.8786, -7.4843, -6.1703], [0.0028, -5.617, -6.172], [-9.3696, -9.3608, -0.0119], [-7.5064, -9.3739, -2.0486], [-9.3556, -7.4843, -2.0708], [-7.4371, -7.5417, -4.1206], [-5.6049, -7.4724, -6.1926], [-7.4947, -5.6233, -6.1703], [-1.8754, -13.1035, -8.2622], [-0.0011, -13.1103, -10.3146], [-1.8717, -11.2274, -10.3117], [-5.6181, -5.6093, -0.0119], [-3.7397, -5.6101, -2.091], [-5.6348, -3.7574, -2.0623], [-3.6529, -3.6451, -4.1206], [-1.8789, -3.754, -6.1949], [-3.7859, -13.1285, -6.27], [1.8754, -13.1022, -8.2384], [3.7409, -13.1027, -10.3014], [1.8664, -11.2282, -10.3014], [-1.8768, -5.6201, -0.0027], [0.0028, -5.617, -2.0691], [-1.8789, -3.754, -2.0462], [-0.0402, -3.7045, -4.1205], [1.8722, -3.7476, -6.172], [0.0092, -13.1, -6.195], [-5.6401, -13.1037, -8.2366], [-3.7515, -13.1073, -10.3117], [-5.622, -11.23, -10.297], [-9.3653, -5.6137, -0.0064], [-7.4947, -5.6233, -2.0708], [-9.362, -3.7476, -2.0691], [-7.4915, -3.7496, -4.1205], [-5.6348, -3.7574, -6.1788], [-7.4937, -13.1025, -6.1818], [-1.8753, -9.3388, -8.2365], [-0.0058, -9.3561, -10.3014], [-1.8762, -7.4856, -10.3014], [-5.6401, -1.8694, -0.0045], [-3.786, -1.8943, -1.9711], [-5.5838, -11.2623, -2.1163], [1.8645, -9.3608, -8.2292], [3.7485, -9.3607, -10.2882], [1.8656, -7.4902, -10.2912], [-1.8754, -1.8693, 0.0211], [0.0093, -1.8657, -2.0461], [-1.8506, -11.1929, -1.9712], [-5.6073, -9.3716, -8.1653], [-3.7489, -9.3569, -10.297], [-5.6182, -7.4932, -10.2882], [-9.3587, -1.8679, -0.0027], [-7.4937, -1.8683, -2.0593], [-9.3687, -11.2391, -2.091], [-1.8768, -5.6201, -8.2384], [-0.0049, -5.6128, -10.3058], [-1.8686, -14.9778, -10.3146], [1.8689, -5.6136, -8.2347], [3.7454, -5.6103, -10.2912], [1.8682, -14.974, -10.3058], [-5.6181, -5.6093, -8.2292], [-3.7507, -5.6111, -10.3014], [-5.6229, -14.9732, -10.3014], [-3.752, -11.227, -8.2355], [-0.0041, -11.2348, -8.2475], [3.7393, -11.2263, -8.2405], [-3.7527, -7.484, -8.2405], [-1.8313, -9.3546, -4.1205], [0.0056, -7.4785, -8.2555], [1.8696, -9.374, -4.1205], [3.7507, -7.4954, -8.2299], [-7.4835, -7.4954, -0.0112], [-5.6049, -5.6141, -4.1206], [-3.7442, -3.7406, -8.2475], [-3.7526, -7.484, -0.0006], [-1.8666, -5.6272, -4.1205], [-0.0109, -3.7339, -8.2316], [0.0056, -7.4785, 0.0144], [1.8769, -5.6216, -4.1206], [3.7338, -3.7504, -8.2555], [-7.5004, -3.7504, 0.0144], [-5.6243, -1.9134, -4.1205], [-3.7442, -3.7406, 0.0064], [-2.7599, -0.9851, -4.1206], [-0.0109, -3.7339, -0.0095], [1.8825, -1.8782, -4.1205], [-7.4949, 0.0079, -0.0006], [-3.7519, 0.0072, -0.0057], [-0.0041, -0.0006, 0.0064]]}}}, "along c": {"the hops in one period of r²SCAN's route, each in some orientation and sense": [4, 4, 3, 3], "limiting hop": {"r²SCAN": 4, "PBEsol": 4, "RPBE": 4}, "migration barrier, eV": {"r²SCAN": 2.77, "PBEsol": 2.77, "RPBE": 2.61, "spread": "0.15 eV, or 6% of their mean size"}, "form 1 isn't on this route, whose barrier from its own lowest form is, in eV": {"r²SCAN": 2.6, "PBEsol": 2.69, "RPBE": 2.48}, "activation energy, with its formation, eV": {"r²SCAN": 5.79, "PBEsol": 5.64, "RPBE": 5.2, "spread": "0.59 eV, or 11% of their mean size"}, "r²SCAN migration volume": 4.3, "rates": {"r²SCAN unstable mode, i THz": 3.1, "r²SCAN Vineyard prefactor from form 1, in the fixed cell, THz": 170.0, "prefactor with thermal expansion, as used, THz": 630.0, "log10 of the passages over one such saddle each way, per second, over the number of defects in the lowest form": {"100 °C": {"r²SCAN": -22.6, "PBEsol": -22.6, "RPBE": -20.5, "spread": 2.1}, "300 °C": {"r²SCAN": -9.5, "PBEsol": -9.5, "RPBE": -8.2, "spread": 1.3}, "400 °C": {"r²SCAN": -5.9, "PBEsol": -5.9, "RPBE": -4.8, "spread": 1.1}}}, "log10 of the defect's own diffusion coefficient at 300 °C, in cm²/s": {"r²SCAN": -24.4, "PBEsol": -24.6, "RPBE": -23.0}, "limiting saddle, in r²SCAN": {"moving atoms": [{"element": "V", "off the straight line": 0.08, "neighbours": {"Al": "1 at 2.45, 1 at 2.47, 1 at 2.50, 1 at 2.51, 1 at 3.01, 1 at 3.03", "V": "1 at 2.89"}, "moment": 2.23}], "structure": {"elements, in order": "Al80V26", "positions": [[-3.8871, -11.2943, -4.1031], [-3.8657, -9.394, -6.2145], [0.1594, -11.3317, -4.0502], [1.917, -11.2739, -6.1898], [0.1333, -9.3763, -6.2843], [-7.5064, -11.243, -4.1079], [-5.7197, -11.2615, -6.1498], [-7.5032, -9.3364, -6.2001], [-5.6288, -9.3484, 0.0082], [-3.7894, -9.367, -2.0548], [-5.6151, -7.4703, -2.0741], [-3.6832, -7.5537, -4.1386], [-1.8753, -7.5984, -6.2034], [-3.7206, -5.6383, -6.162], [-1.8692, -9.3642, -0.0607], [0.0401, -9.3701, -2.0605], [-1.8737, -7.455, -2.0515], [-0.0841, -7.5679, -4.1461], [1.8787, -7.4517, -6.1872], [-0.0321, -5.6382, -6.172], [-9.3555, -9.3521, 0.0112], [-7.4966, -9.3445, -2.0549], [-9.3718, -7.4705, -2.0758], [-7.4963, -7.4679, -4.1294], [-5.63, -7.4647, -6.1907], [-7.4888, -5.5752, -6.1936], [-1.9192, -12.9723, -8.2229], [0.0085, -13.1004, -10.2895], [-1.834, -11.2121, -10.3135], [-5.602, -5.6143, 0.0064], [-3.7502, -5.6136, -2.0786], [-5.619, -3.7585, -2.0545], [-3.7515, -3.7419, -4.1414], [-1.8697, -3.7208, -6.1904], [-3.6474, -12.9823, -6.1196], [1.8664, -13.1077, -8.2359], [3.7458, -13.1192, -10.3003], [1.889, -11.2258, -10.3186], [-1.8755, -5.6101, -0.0117], [0.0046, -5.6121, -2.0793], [-1.8787, -3.7523, -2.0586], [-0.0045, -3.7342, -4.1417], [1.8037, -3.7076, -6.1832], [-0.1436, -12.9283, -6.1675], [-5.5415, -13.0308, -8.2318], [-3.7425, -13.1123, -10.3233], [-5.6492, -11.2324, -10.3301], [-9.3677, -5.6133, 0.0435], [-7.493, -5.6214, -2.0519], [-9.357, -3.7602, -2.0542], [-7.4892, -3.7719, -4.1279], [-5.5678, -3.7119, -6.195], [-7.495, -13.1624, -6.191], [-1.9489, -9.5497, -8.0427], [0.0045, -9.3514, -10.2776], [-1.8687, -7.5096, -10.2574], [-5.6249, -1.8749, 0.0195], [-3.7614, -1.8912, -2.0518], [-5.6508, -11.2433, -2.0387], [1.9034, -9.3439, -8.2759], [3.7485, -9.3424, -10.3157], [1.8772, -7.4738, -10.3112], [-1.87, -1.8649, -0.0127], [0.018, -1.9025, -2.0449], [-1.8745, -11.2493, -2.1293], [-5.596, -9.4015, -8.2576], [-3.7369, -9.342, -10.2974], [-5.6216, -7.4791, -10.2952], [-9.3551, -1.8731, 0.026], [-7.4933, -1.8949, -2.0466], [-9.3278, -11.2504, -2.0279], [-1.8728, -5.619, -8.2262], [-0.014, -5.6092, -10.2977], [-1.8651, -14.9576, -10.2732], [1.8631, -5.5954, -8.24], [3.7496, -5.5993, -10.3121], [1.8711, -14.9753, -10.3115], [-5.6037, -5.5982, -8.24], [-3.7312, -5.6084, -10.3034], [-5.6166, -14.9685, -10.2974], [0.0584, -11.217, -8.2599], [3.758, -11.2409, -8.2579], [-5.6537, -9.3502, -4.1166], [-3.761, -7.4975, -8.2575], [-1.8326, -10.4453, -5.1742], [0.0109, -7.481, -8.2589], [1.8768, -9.3539, -4.1203], [3.7501, -7.4679, -8.2544], [-7.4916, -7.471, 0.0147], [-5.6122, -5.6168, -4.1196], [-3.7253, -3.6944, -8.2364], [-3.7376, -7.4976, -0.0248], [-1.8738, -5.6217, -4.1115], [-0.0197, -3.7194, -8.2425], [-0.0034, -7.4909, -0.0145], [1.8568, -5.6166, -4.1205], [3.7537, -3.7342, -8.2581], [-7.4902, -3.754, 0.0269], [-5.662, -1.8978, -4.1185], [-3.7427, -3.733, -0.0059], [-1.8828, -1.8861, -4.0864], [0.0041, -3.7402, 0.0085], [1.9199, -1.9155, -4.1017], [-7.4894, 0.006, 0.0054], [-3.7444, 0.0126, -0.0342], [-0.0022, 0.0117, -0.0342]]}}}}, "for reference, copper's vacancy, calculated alike": {"migration barrier, eV": {"r²SCAN": 0.81, "PBEsol": 0.82, "RPBE": 0.69}, "activation energy, with its formation, eV": {"r²SCAN": 1.96, "PBEsol": 2.07, "RPBE": 1.68}}, "doubts": ["Some of these results are doubtful; see the notes after them."], "notes_on_the_results": {"doubts": ["The search found other magnetic states, lower by up to 0.46 eV in r²SCAN, 0.12 eV in PBEsol and 0.20 eV in RPBE. Their energies are used, but their structures weren't relaxed again. r²SCAN tends to overstate metals' magnetism."]}, "run_times": ["r²SCAN relaxation of the crystal, and its stresses in each functional, in our DFT code (4 atoms): 86 s on 16 vCPUs (AMD EPYC).", "r²SCAN relaxation in our DFT code (108 atoms): 15 s on 16 vCPUs (AMD EPYC).", "r²SCAN single point, with a search for lower electronic states, in our DFT code (108 atoms): 1,029 s on 16 vCPUs (AMD EPYC).", "PBEsol single point, with a search for lower electronic states, in our DFT code (108 atoms): 137 s on 16 vCPUs (AMD EPYC).", "RPBE single point, with a search for lower electronic states, in our DFT code (108 atoms): 148 s on 16 vCPUs (AMD EPYC).", "r²SCAN vibrations in our DFT code, 5 runs (106 to 108 atoms): 14 to 410 s each on one H200.", "search for forms and paths on a learned potential (106 atoms): 4,607 s on 16 vCPUs (AMD EPYC).", "r²SCAN single points on proposed structures in our DFT code, 8 runs (106 atoms): 117 to 167 s each on 16 vCPUs (AMD EPYC, Intel Xeon).", "r²SCAN relaxation in our DFT code, 6 runs (106 atoms): 7 to 9 s each on one H200.", "r²SCAN climbing-image elastic band in our DFT code, 6 runs (106 atoms): 15 to 32 s each on one H200.", "r²SCAN single point, with a search for lower electronic states, in our DFT code, 10 runs (106 atoms): 23 to 40 s each on one H200.", "PBEsol single point, with a search for lower electronic states, in our DFT code, 10 runs (106 atoms): 12 to 22 s each on one H200.", "RPBE single point, with a search for lower electronic states, in our DFT code, 10 runs (106 atoms): 12 to 22 s each on one H200."]}